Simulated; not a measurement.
{"property": "nucleation of a metal on a surface: a small cluster", "metal": "W", "atoms": 2, "substrate": "bare Ge(100), with buckled dimers (p(2×2))", "series": ["W clusters on bare Ge(100), with buckled dimers (p(2×2)), by the number of atoms", "Clusters of 2 atoms on bare Ge(100), with buckled dimers (p(2×2)), by the metal", "Clusters of 2 W atoms, by the substrate"], "slab": "The slab was cut from the bulk crystal, with 7 atomic layers and an H-capped back. The lowest 2 layers and their H are held. Its cell has 72 atoms. The p(2×2) buckling stands in for the real face's closely related c(4×2).", "method": "Plane-wave PAW DFT, with a dipole correction, a 2×2 k-mesh shifted off Γ and 0.03 eV of Gaussian smearing, from which the energies are extrapolated to none. r²SCAN+rVV10 (cutoff 510 eV) chose the structures. PBEsol (510 eV) and rev-vdW-DF2 (510 eV) relaxed those again wherever they give a value, with no wider search. All are on r²SCAN+rVV10's lattice. HSE06+D3(BJ) (510 eV) gives single points on r²SCAN+rVV10's structures. In the DFT code each final energy had a search for lower electronic states with collinear spins, which doesn't try every magnetic order. There is no spin–orbit, zero-point or thermal term, and no vibrations were calculated. The free atom is in each method's lowest state, which needn't be the real atom's.", "search": "The learned potentials PET-MAD-S v1.6.0 and PET-OMat-S v1.0.0 (with D3) and a third one relaxed 486 random, grown and altered starts, some of them as deep as the lone adatom, and any that split or came within 4.3 Å of its periodic image was dropped. r²SCAN+rVV10 at 450 eV on a 1×1 k-mesh shifted off Γ began to relax 16 of their low structures, and went on with 4, of which 2 had the full settings. A potential also chose some of the relaxations' steps, but every structure here ends on DFT's own forces (at most 0.06 eV/Å, or 0.08 in the other relaxed methods). PBEsol's values for the lone adatom are from another structure, which another search had chosen, and which is 0.09 eV lower in that method. The lone adatom was relaxed from a structure that another search had found.", "definitions": "On the learned potentials most of this metal's clusters break bonds of this surface, so flat and heaped ones aren't compared. The energies are of the lowest structure that was met by relaxing clusters onto the surface, and include any reaction, so the binding against free atoms is only a lower bound. A positive binding is a gain.", "known_errors": "This method missed our own marks against measurements. In r²SCAN+rVV10, dimers' binding on metals had a median error of 47% (0.09 eV; always guessing the measured median gives 34%), too strong in 6 of 14, with the right sign in 10 of 11 changes over 0.1 eV. Lone atoms' binding, nearly all on metals, had a median error of 26% (0.53 eV; always guessing the measured median gives 15%), too strong in 21 of 26, with the right sign in 48 of 62 changes over 0.1 eV. Whether the flat cluster of six is the lower gave the observed wetting in 50 of 59 pairs, and wrongly said 'wets' in 9 and 'does not wet' in 0, while guessing that metals alone are wetted gets 50. No nitride, silica or passivated face was among these. A search of twice the effort from another seed, on 5 random pairs of this sort, ended over 0.1 eV lower for 3 of 10 structures and as much higher for 1 (by at most 0.6 eV, or 4% of that one's binding against free atoms).", "doubts": ["Some of these results are doubtful; see the notes after them."], "energies_eV": {"binding per atom, against lone adatoms": {"r²SCAN+rVV10": 0.24, "PBEsol": 0.08, "rev-vdW-DF2": 0.21, "HSE06+D3(BJ)": 0.24}, "energy per atom over the bulk metal": {"r²SCAN+rVV10": 1.67, "PBEsol": 1.42, "rev-vdW-DF2": 1.46}, "binding per atom, against free atoms": {"r²SCAN+rVV10": 6.68, "PBEsol": 7.72, "rev-vdW-DF2": 7.27, "HSE06+D3(BJ)": 6.52}}, "agreement_on_the_sign": {"binding per atom, against lone adatoms": "all 4 methods agree"}, "structures_in_r²SCAN+rVV10": {"surface_cell_ang": [[11.31, 0.0], [0.0, 11.31]], "lowest": {"shape": "a line", "distances_between_neighbours_ang": [2.41], "each_atom's_nearest_in_the_slab_ang": ["Ge 2.46, Ge 2.54, Ge 2.63, Ge 2.64", "Ge 2.53, Ge 2.60, Ge 2.61, Ge 2.62, Ge 2.71"], "heights_over_the_clean_slab's_highest_atom_but_H_ang": [-2.11, -1.11], "slab_bonds_parted": {"Ge–Ge": 5}, "largest_move_of_a_slab_atom_but_H_ang": 3.26, "bader_charge_e": 0.89, "atoms'_Hirshfeld_moments_muB": [0.0, 0.0], "moment_of_the_cell_muB": 0.0, "highest_filled_and_lowest_empty_level_on_the_mesh_from_the_vacuum_eV": [-4.89, -4.46], "binding_within_the_cluster_lifted_off_and_frozen_eV": 3.18, "binding_of_that_frozen_cluster_to_the_slab_eV": 10.18, "distance_to_its_periodic_image_ang": 9.3, "atoms_from_its_middle_ang": ["W 0.27 -1.06 -0.50", "W -0.27 1.06 0.50"], "nearest_slab_atoms_ang": ["Ge 0.07 -0.99 -2.95", "Ge 0.06 -0.55 2.43", "Ge 1.77 0.87 -1.14", "Ge 1.69 2.77 0.71", "Ge -2.40 -0.41 0.16", "Ge -1.70 -2.72 -1.06", "Ge 2.87 -1.23 -0.05", "Ge -1.30 2.98 -1.13", "Ge 1.54 -2.46 1.64", "Ge 0.21 -3.87 0.15", "Ge 1.71 1.36 2.78"]}}, "states_in_HSE06+D3(BJ)": {"lowest": {"moment_of_the_cell_muB": 0.0, "highest_filled_and_lowest_empty_level_on_the_mesh_from_the_vacuum_eV": [-4.9, -4.28]}, "clean slab": {"band_edges_from_the_vacuum_on_a_2x2_mesh_through_Gamma_eV": [-5.05, -4.41]}}, "lone_adatom": {"binding_against_the_free_atom_eV": {"r²SCAN+rVV10": 6.44, "PBEsol": 7.65, "rev-vdW-DF2": 7.06, "HSE06+D3(BJ)": 6.28}, "in_r²SCAN+rVV10": {"each_atom's_nearest_in_the_slab_ang": ["Ge 2.42, Ge 2.51, Ge 2.51, Ge 2.58, Ge 2.58"], "heights_over_the_clean_slab's_highest_atom_but_H_ang": [-2.53], "slab_bonds_parted": {"Ge–Ge": 4}, "largest_move_of_a_slab_atom_but_H_ang": 2.4, "bader_charge_e": 0.53, "atoms'_Hirshfeld_moments_muB": [0.0], "moment_of_the_cell_muB": 0.0, "highest_filled_and_lowest_empty_level_on_the_mesh_from_the_vacuum_eV": [-4.98, -4.41]}}, "free_atom's_unpaired_electrons": {"r²SCAN+rVV10": 6.0, "PBEsol": 6.0, "rev-vdW-DF2": 6.0, "HSE06+D3(BJ)": 6.0}, "bulk_metal_cohesive_energy_eV": {"r²SCAN+rVV10": 8.35, "PBEsol": 9.14, "rev-vdW-DF2": 8.73}, "clean_slab_in_r²SCAN+rVV10": {"band_edges_from_the_vacuum_on_a_2x2_mesh_through_Gamma_eV": [-4.95, -4.65]}, "notes_on_the_results": {"doubts": ["Under the lone adatom, a slab atom over 4.5 Å away moved by 1.0 Å, so its energy may include a change of the surface itself.", "The lone adatom lies 2.5 Å below the slab's highest atom but H, and so in the surface or a hollow of it.", "An atom of the lowest cluster lies 2.1 Å below the slab's highest atom but H, and so in the surface or a hollow of it.", "The cluster that the energies use lies wholly beneath the slab's top layer, so they say nothing of how the metal binds to this surface or wets it.", "On the learned potentials, bonds of the slab parted under 66% of the clusters of four that were let down on it. Such structures are many, so a lower one may well have been missed, for the lone adatom too.", "The program questioned the state or energy of the lowest cluster in HSE06+D3(BJ) (dispersion_reference_change)."]}, "run_times": ["relaxations with a learned potential, and not DFT, 3 runs (73 to 74 atoms): 7 to 16 s each on one shared H100.", "search for a cluster's structures on the learned potential PET-MAD-S v1.6.0, 2 runs (73 to 74 atoms): 249 to 508 s each on 8 vCPUs (Intel Xeon).", "search for a cluster's structures on the learned potential PET-OMat-S v1.0.0, 2 runs (73 to 74 atoms): 242 to 480 s each on 8 vCPUs (Intel Xeon).", "r²SCAN+rVV10 points of a first look at a cluster, in the DFT code, 12 runs (73 to 74 atoms): 122 to 579 s each on 8 vCPUs (AMD EPYC, Intel Xeon).", "r²SCAN+rVV10 points of a first look at a cluster (first steps chosen on PET-MAD-S v1.6.0, corrected to them), in the DFT code, 2 runs (73 to 74 atoms): 294 to 1,559 s each on 8 vCPUs (AMD EPYC, Intel Xeon).", "r²SCAN+rVV10 points of a first look at a cluster (first steps chosen on PET-OMat-S v1.0.0, corrected to them), in the DFT code, 2 runs (73 to 74 atoms): 399 to 1,894 s each on 8 vCPUs (Intel Xeon).", "r²SCAN+rVV10 points that relax a cluster (first steps chosen on PET-OMat-S v1.0.0, corrected to them), in the DFT code, 2 runs (73 to 74 atoms): 318 to 488 s each on 8 vCPUs (Intel Xeon).", "r²SCAN+rVV10 points that relax a cluster, in the DFT code (74 atoms): 76 s on 8 vCPUs (Intel Xeon).", "r²SCAN+rVV10 points that relax a cluster, with the search for lower states (first steps chosen on PET-OMat-S v1.0.0, corrected to them), in the DFT code (74 atoms): 1,006 s on 16 vCPUs (AMD EPYC).", "search for a cluster's structures at the lone adatom's depth, on the learned potential PET-MAD-S v1.6.0, 2 runs (74 atoms): 98 to 173 s each on 16 vCPUs (AMD EPYC, Intel Xeon).", "search for a cluster's structures at the lone adatom's depth, on the learned potential PET-OMat-S v1.0.0, 2 runs (74 atoms): 72 to 129 s each on 16 vCPUs (AMD EPYC, Intel Xeon).", "r²SCAN+rVV10 points of a first look at a cluster (first steps chosen on PET-MAD-S v1.6.0, corrected to them), in the DFT code, 4 runs (74 atoms): 23 to 31 s each on one H100.", "r²SCAN+rVV10 points of a first look at a cluster (first steps chosen on PET-OMat-S v1.0.0, corrected to them), in the DFT code, 4 runs (74 atoms): 21 to 35 s each on one H100.", "r²SCAN+rVV10 points that relax a cluster (first steps chosen on PET-MAD-S v1.6.0, corrected to them), in the DFT code (74 atoms): 28 s on one H100.", "r²SCAN+rVV10 points that relax a cluster (first steps chosen on PET-OMat-S v1.0.0, corrected to them), in the DFT code (74 atoms): 26 s on one H100.", "r²SCAN+rVV10 points that relax a cluster, with the search for lower states (first steps chosen on PET-MAD-S v1.6.0, corrected to them), in the DFT code (74 atoms): 91 s on one H100.", "PBEsol points that relax a cluster, with the search for lower states (first steps chosen on PET-MAD-S v1.6.0, corrected to them), in the DFT code (74 atoms): 37 s on one H100.", "rev-vdW-DF2 points that relax a cluster, with the search for lower states (first steps chosen on PET-MAD-S v1.6.0, corrected to them), in the DFT code (74 atoms): 37 s on one H100.", "HSE06+D3(BJ) single point of a cluster on its slab, with the search for lower states, in the DFT code, 2 runs (73 to 74 atoms): 52 to 69 s each on one H100.", "r²SCAN+rVV10 single points of a cluster lifted off its slab, with the search for lower states, in the DFT code (2 atoms): 24 s on one H100.", "r²SCAN+rVV10 relaxation of a clean slab (72 atoms): 172 s on 16 vCPUs (AMD EPYC).", "test of whether clusters break a slab's bonds, on the learned potential PET-MAD-S v1.6.0 (76 atoms): 365 s on 4 vCPUs (AMD EPYC).", "test of whether clusters break a slab's bonds, on the learned potential PET-OMat-S v1.0.0 (76 atoms): 196 s on 4 vCPUs (AMD EPYC).", "drawing of a cluster's random starts, 5 runs (73 to 75 atoms): 1 to 4 s each on 4 vCPUs (AMD EPYC, Intel Xeon).", "r²SCAN+rVV10 points that relax a cluster (first steps chosen on PET-MAD-S v1.6.0, corrected to them), in the DFT code (73 atoms): 317 s on 8 vCPUs (Intel Xeon).", "r²SCAN+rVV10 points that relax a cluster, with the search for lower states (first steps chosen on PET-MAD-S v1.6.0, corrected to them), in the DFT code (73 atoms): 344 s on 16 vCPUs (AMD EPYC).", "PBEsol relaxation of a clean slab, 2 runs (72 atoms): 30 to 645 s each on 16 vCPUs (AMD EPYC, Intel Xeon).", "PBEsol points that relax a cluster, with the search for lower states (first steps chosen on PET-MAD-S v1.6.0, corrected to them), in the DFT code (73 atoms): 237 s on 16 vCPUs (Intel Xeon).", "rev-vdW-DF2 relaxation of a clean slab, 2 runs (72 atoms): 38 to 236 s each on 16 vCPUs (AMD EPYC).", "rev-vdW-DF2 points that relax a cluster, with the search for lower states (first steps chosen on PET-MAD-S v1.6.0, corrected to them), in the DFT code (73 atoms): 171 s on 16 vCPUs (AMD EPYC).", "HSE06+D3(BJ) single point of a cluster on its slab, with the search for lower states, in the DFT code (73 atoms): 1,002 s on 32 vCPUs (AMD EPYC).", "r²SCAN+rVV10 points that relax a cluster, with the search for lower states, in the DFT code, 2 runs (73 atoms): 19 to 22 s each on one H100.", "PBEsol points that relax a cluster, with the search for lower states, in the DFT code (73 atoms): 19 s on one H100.", "rev-vdW-DF2 points that relax a cluster, with the search for lower states, in the DFT code (73 atoms): 21 s on one H100.", "r²SCAN+rVV10 single point of a clean slab, with the search for lower states, in the DFT code (72 atoms): 139 s on 16 vCPUs (AMD EPYC).", "r²SCAN+rVV10 states of a free atom in the DFT code (1 atoms): 32 s on 8 vCPUs (AMD EPYC).", "r²SCAN+rVV10 relaxation of a bulk metal in the DFT code (1 atoms): 8 s on 8 vCPUs (AMD EPYC).", "r²SCAN+rVV10 single point of a clean slab, for its band edges, in the DFT code (72 atoms): 9 s on one H200.", "PBEsol single point of a clean slab, with the search for lower states, in the DFT code (72 atoms): 320 s on 16 vCPUs (Intel Xeon).", "PBEsol states of a free atom in the DFT code (1 atoms): 14 s on 8 vCPUs (AMD EPYC).", "PBEsol relaxation of a bulk metal in the DFT code (1 atoms): 8 s on 8 vCPUs (AMD EPYC).", "rev-vdW-DF2 single point of a clean slab, with the search for lower states, in the DFT code (72 atoms): 114 s on 16 vCPUs (AMD EPYC).", "rev-vdW-DF2 states of a free atom in the DFT code (1 atoms): 27 s on 8 vCPUs (AMD EPYC).", "rev-vdW-DF2 relaxation of a bulk metal in the DFT code (1 atoms): 9 s on 8 vCPUs (AMD EPYC).", "HSE06+D3(BJ) single point of a clean slab, with the search for lower states, in the DFT code (72 atoms): 42 s on one H200.", "HSE06+D3(BJ) states of a free atom in the DFT code (1 atoms): 36 s on 8 vCPUs (AMD EPYC).", "HSE06+D3(BJ) single point of a clean slab, for its band edges, in the DFT code (72 atoms): 19 s on one H200."]}